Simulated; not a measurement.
{"formula": "Ta10Ga6B", "space_group": "P-31m", "property": "orbital make-up of the electronic states", "method": {"name": "r²SCAN, with Löwdin's projections of the states", "program": "our DFT code", "known_error": "In our tests on 61 crystals, our DFT code and VASP agreed within 0.05 eV on a centre and 1 point on a share nine times in ten, but another choice of orbitals often changes a share by 10 to 60% of itself, and typically moves a centre by 0.1 eV, or by 0.3 for an early metal's d and 0.7 for a metal's p."}, "notes": ["Our DFT code projects the states on free atoms' orbitals, made orthogonal by Löwdin's method, and our own script averages over energy, so counts and shares are approximate.", "A shell's centre is the mean energy of the middle 80% of its filled states, over all its element's atoms, and its marks are the means around their 10% and 90% points. Its count includes its share of the bonds, so a formally empty shell has one too.", "Energies are from the Fermi level, and states are counted down to −17 eV. A shell may have gaps between its marks, so its centre is a mean and needn't be a level. Weight in a distant band can pull a mark far out, and the centre too.", "Densities of states are of both spins, and are converged to about 5%, except beside narrow peaks and in dips. Those at the Fermi level are averaged over about 0.1 eV, so beside a steep edge they take in its tail.", "The rest of the states lies in shells that aren't named, such as most elements' outer s, or in no orbital, as between the atoms. Most metals' empty p shells aren't projected on, so their neighbours' counts and shares take in part of that weight.", "These states are calculated without spin–orbit coupling, which would split Ta 5d."], "values": {"filled_shells": {"Ta 5d": {"electrons_per_atom": 4.0, "centre_eV": -2.29, "lower_mark_eV": -5.9, "upper_mark_eV": -0.6}, "Ga 4s": {"electrons_per_atom": 1.0, "centre_eV": -7.24, "lower_mark_eV": -9.3, "upper_mark_eV": -3.4}, "Ga 4p": {"electrons_per_atom": 2.4, "centre_eV": -3.04, "lower_mark_eV": -6.8, "upper_mark_eV": -1.1}, "B 2p": {"electrons_per_atom": 2.6, "centre_eV": -3.06, "lower_mark_eV": -5.6, "upper_mark_eV": -1.2}}, "states_at_the_fermi_level_per_eV_per_atom": 0.51, "mean_states_per_eV_per_atom_in_ranges_from_the_fermi_level": {"−1.5 to 0 eV": 0.66, "−0.3 to 0 eV": 0.44, "0 to 0.3 eV": 0.51, "0 to 1.5 eV": 0.38}, "shares_at_the_fermi_level_percent": {"Ta 5d": 86, "Ga 4p": 8, "Ga 4s": 1, "B 2p": 1, "the rest": 4}, "states_at_the_fermi_level_per_eV_per_atom_of_its_element": {"Ta 5d": 0.74, "Ga 4s": 0.013, "Ga 4p": 0.12, "B 2p": 0.071}}, "structure": {"cell": {"a": 7.698, "c": 5.283}, "sites": [["Ta", "2c", "1/3", "2/3", 0], ["Ta", "2d", "1/3", "2/3", 0.5], ["Ta", "6k", 0.243, 0, 0.2558], ["Ga", "6k", 0.3982, 0, 0.751], ["B", "1a", 0, 0, 0]], "relaxed_in": "r²SCAN", "starting_structure": "a guess, made by putting other elements into another crystal's structure, and relaxing or resizing it with learned potentials"}, "ground_state": {"method": "r²SCAN", "program": "our DFT code", "energy_above_hull_meV_per_atom": 8, "magnetic_order": "none"}, "notes_on_the_results": {"notes": ["Within 1.5 eV of the Fermi level the density of states, per eV and atom and averaged over about 0.1 eV, is highest (1.15) at the lower end of that range. Within 1.5 eV of the Fermi level it is lowest (0.21) at +0.50 eV."]}, "run_times": {"this_property": ["Our DFT code, r²SCAN single point with density of states (17 atoms, 252 k-points, 1,300-point k-mesh for the density of states): 47 s on 16 vCPUs (AMD EPYC)."]}}